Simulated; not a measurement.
{"series": "Local modes of Bi_Si–C_Si in silicon, by charge", "what_changes": "the charge", "about": "These values are gathered from the members' own records, and the series may have further members that aren't given here. A pair of members is compared in the methods that have both. The methods disagree on it if two put it in opposite orders, each by more than any stated margin, and it's otherwise too close to tell if one is within that margin. Signs are counted likewise. A percentage is null where the mean size is within the margin. Agreement between methods doesn't show that they're right.", "quantities": [{"quantity": "the harmonic wavenumber of the highest local vibrational mode of the defect's light atoms and their neighbours, in cm⁻¹", "methods_and_checks": ["Plane-wave PAW DFT in VASP, by finite displacements, in cells of 64 to 224 sites. Each method relaxes the defect itself, on one fixed lattice. A mode counts as local only outside the host's phonon bands, so a defect with none may still vibrate faster than one whose mode lies in a gap between them. Another method's value is for the mode that is highest in r²SCAN, though it may not be that method's own highest. It's r²SCAN's value times their ratio, which may be from a smaller cell or fewer k-points. A small v is a vacancy. For modes of heavier atoms, r²SCAN passed a check against 45 measured lines in semiconductors, with none in an oxide. It found no mode for one. Its harmonic values of the rest were 2.0% off on average and 9% at worst, and its changes between defects in one host were 8% off, with the right sign in 269 of the 270 that were over 3%. HSE06 was about 2% off, and PBEsol and RPBE 3 to 4% too low."], "members": [{"member": "-1", "note": "In r²SCAN it lies 47% above the host's phonon bands. The light atom with the largest share is C (81%), which is nearest to Si at 1.88 Å and Si at 1.88 Å.", "r²SCAN": 762.0, "HSE06": 779.0, "PBEsol": 748.0, "RPBE": 746.0}, {"member": "0", "note": "In r²SCAN it lies 32% above the host's phonon bands. The light atom with the largest share is C (80%), which is nearest to Si at 1.93 Å and Si at 1.93 Å.", "r²SCAN": 687.0, "HSE06": 704.0, "PBEsol": 684.0, "RPBE": 677.0}, {"member": "+1", "note": "In r²SCAN it lies 22% above the host's phonon bands. The light atom with the largest share is C (80%), which is nearest to Si at 1.99 Å and Si at 1.99 Å.", "r²SCAN": 631.0, "HSE06": 657.0, "PBEsol": 642.0, "RPBE": 631.0}], "agreement": {"margin": 10.0, "all methods": {"on_each_member's_sign": {"agree": 3, "disagree": 0}, "on_each_pair's_order": {"agree": 3, "disagree": 0}}, "HSE06 against r²SCAN": {"on_each_member's_sign": {"agree": 3, "disagree": 0}, "on_each_pair's_order": {"agree": 3, "disagree": 0}, "mean_difference": 20.0, "mean_absolute_difference_as_percent_of_the_mean_size": 2.9, "mean_absolute_difference_in_changes_between_members_as_percent_of_their_mean_size": 6.9}, "PBEsol against r²SCAN": {"on_each_member's_sign": {"agree": 3, "disagree": 0}, "on_each_pair's_order": {"agree": 3, "disagree": 0}, "mean_difference": -2.0, "mean_absolute_difference_as_percent_of_the_mean_size": 1.3, "mean_absolute_difference_in_changes_between_members_as_percent_of_their_mean_size": 19.1}, "RPBE against r²SCAN": {"on_each_member's_sign": {"agree": 3, "disagree": 0}, "on_each_pair's_order": {"agree": 3, "disagree": 0}, "mean_difference": -8.67, "mean_absolute_difference_as_percent_of_the_mean_size": 1.2, "mean_absolute_difference_in_changes_between_members_as_percent_of_their_mean_size": 12.2}}}]}